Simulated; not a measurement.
{"formula": "KAtF2", "space_group": "R-3m", "property": "Bader charges", "method": {"name": "r²SCAN, with Bader's analysis of the density", "program": "our DFT code", "known_error": "In our tests on over 100 crystals, our DFT code's and VASP's mean charges of an element differed by 0.01 e in the median, and by about 0.3 e at most, in perchlorates, where our DFT code's match a calculation with all the electrons."}, "notes": ["A Bader charge is not an oxidation state: in a salt it's usually smaller, and in an alloy it also counts how the atoms share the space.", "Our own script averages the atoms' charges, and gives any maximum of the density on a bond between two like atoms of a non-metal or metalloid to those atoms.", "The values leave out spin–orbit coupling.", "The remaining notes are on the crystal's structure and ground state.", "Nearly all the compounds of At from which the hull is built are copies of like elements' compounds, so a missing competing phase is likelier than usual.", "Spin–orbit coupling, left out unless a result names it, is strong in At. In our r²SCAN tests it raised four astatides' formation energies by 0.2 eV per At atom, lowered KAtF₄'s by as much, and narrowed the astatides' gaps by up to 0.9 eV.", "The gap of a halide in r²SCAN is typically 25 to 35% too narrow, by our tests.", "With spin–orbit coupling a gap in r²SCAN is usually too narrow, so it needn't be nearer the real one than the gap without."], "values": {"mean_charges_e": {"K": 0.91, "At": 0.6, "F": -0.75}, "mean_basin_volumes_Å3": {"K": 21.2, "At": 47.5, "F": 17.5}}, "structure": {"cell": {"a": 4.414, "c": 19.074}, "sites": [["K", "3a", 0, 0, 0], ["At", "3b", 0, 0, 0.5], ["F", "6c", 0, 0, 0.3847]], "relaxed_in": "r²SCAN", "starting_structure": "a guess, made by putting other elements into another crystal's structure, with its cell estimated from like compounds, by learned potentials and a fit to DFT's volumes"}, "ground_state": {"method": "r²SCAN", "program": "our DFT code", "energy_above_hull_meV_per_atom": 98, "magnetic_order": "none"}, "notes_on_the_results": {"notes": ["The basins leave out 3% of the cell, where the density is under 0.001 electrons per bohr³."]}, "run_times": {"this_property": ["Our DFT code, r²SCAN single point with Bader charges (4 atoms, 392 k-points): 8 s on 4 vCPUs (Intel Xeon)."]}}